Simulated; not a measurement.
{"material": "Pnma TaVO₅(101) on P6₃/mmc WSe₂(0001)", "family": "junctions of semiconductors and insulators", "design": {"substrate": "WSe2", "film": "TaVO5", "fit": 1}, "method": "One abrupt interface between two stoichiometric slabs in vacuum, at 0 K, with the film strained to the substrate. Indices are on the axes of each space group's standard setting. Each crystal was relaxed beforehand in r²SCAN+rVV10 in VASP. The learned potential PET-MAD ranked its faces and endings, and with D3 chose the arrangement, and but for magnetic metals and some other magnets set the film's thinning and inner displacements and each slab's far face, which DFT holds as they are. r²SCAN+rVV10 in our DFT code (PAW, 480 eV, dipole correction) relaxed up to 6 Å on each side of the interface, and the same atoms of each slab alone, for up to three pairs of endings. The values are those of the pair with the highest work of separation less the cost of its two cuts, which is the potential's less what the bare slabs gain in DFT. Band edges are those of the unstrained bulk crystals in HSE06, plus any spin–orbit shift from r²SCAN in VASP, lined up by the atoms' potentials in each slab's middle, and followed to the interface along any field there.", "check_against_measurements": {"summary": "The valence offsets were compared with published measurements on 103 pairs, whatever face was measured, and the conduction offsets on 40, many of them derived from measured gaps. They were 0.91 and 0.93 eV off (root mean square). Half of the valence offsets were within 0.38 eV, but 19 missed by over 1 eV, and the worst by 3.9 eV. Sorted afterwards, those with a face that is said to be made neutral by a partly filled plane, or with a warning of a field, did no better than predicting no change, and those with a gap of over 6 eV were about 1.2 eV off. The work and the dipole are unchecked. About a fifth of the library was added after this comparison: most of its magnets, ordered alloys and semimetals, every crystal of over 24 atoms, and those with Pr, Nd or a noble gas.", "properties": {"valence offset": {"bar": "missed, with a mean error in a change of 0.92 eV, against a bar of 0.35 and 1.76 for predicting no change", "least_change_taken_as_resolved": "0.95 eV"}, "conduction offset": {"bar": "missed, with a mean error in a change of 0.70 eV, against a bar of 0.35 and 1.42 for predicting no change", "least_change_taken_as_resolved": "0.95 eV"}}}, "warnings": ["Only those faces of TaVO₅ that have small cells were tried, so it may have one of lower energy.", "Nothing tests how far the two crystals would react in time, or whether this interface could be grown. Other faces, endings or oxygen contents can give very different values."], "caution": "Some of these results are doubtful; see the notes after them.", "substrate": {"formula": "WSe2", "space_group": "P6_3/mmc", "lattice_lengths_A": [3.299, 3.299, 13.083], "face": "(0001)", "cells_in_the_ending": 1, "outer_planes_before_relaxing": "Se, W at 1.7 Å", "on_the_relaxed_bare_face": "each element's outermost atom lies at a depth of 0.0 Å for Se and 1.7 Å for W", "hse06_gap_eV": 1.42, "r2scan_rvv10_gap_without_spin_orbit_coupling_eV": 1.12, "spin_orbit_coupling_included": true, "bare_ionisation_energy_eV": 5.12, "bare_electron_affinity_eV": 3.7}, "film": {"formula": "TaVO5", "space_group": "Pnma", "lattice_lengths_A": [11.886, 5.54, 6.951], "face": "(101)", "cells_in_the_ending": 1, "outer_planes_before_relaxing": "O, O₂ at 0.4 Å, V at 1.4 Å, V at 1.7 Å", "on_the_relaxed_bare_face": "each element's outermost atom lies at a depth of 0.0 Å for O, 1.5 Å for V and 2.4 Å for Ta", "note": "The lattice lengths are the unstrained crystal's, and the bare levels the strained film's.", "hse06_gap_eV": 3.5, "r2scan_rvv10_gap_without_spin_orbit_coupling_eV": 2.52, "spin_orbit_coupling_included": true, "bare_ionisation_energy_eV": 9.9, "bare_electron_affinity_eV": 6.4}, "fit": "1 cell of TaVO₅(101) on 8 of WSe₂(0001), with [010] along [1-100], in 75.4 Å² and 180 atoms; the film is strained by +3.2% and −4.2% in the plane and +0.3% along its normal", "values": {"valence_offset_eV": -3.46, "conduction_offset_eV": -1.38, "work_of_separation_J_per_m2": 0.17, "shortest_distance_across_A": 2.91, "interface_dipole_eV": 1.32, "alignment": "staggered (type II), with the lower conduction edge in TaVO₅ and the higher valence edge in WSe₂"}, "standard_errors": {"valence_offset_eV": 0.2, "conduction_offset_eV": 0.2, "interface_dipole_eV": 0.2}, "definitions": {"valence_offset_eV": "The film's valence edge less the substrate's.", "conduction_offset_eV": "The film's conduction edge less the substrate's.", "work_of_separation_J_per_m2": "The energy to part the interface into two relaxed slabs, with the film still strained.", "shortest_distance_across_A": "The shortest distance between an atom of the substrate and one of the film.", "interface_dipole_eV": "How far joining raises the film's levels against the substrate's, from where a common vacuum level puts them.", "standard_errors": "Rough allowances for tied endings, a field in a slab, charge in r²SCAN's bands or a semimetal's gap on the k-mesh. They aren't statistical, and leave out the method's own error."}, "search": ["the learned potential PET-MAD, with D3's dispersion, relaxed 32 placings, and has a work of separation of 0.33 J/m² for this one", "WSe₂ ends, before relaxing and in one cell of its face, in Se, W at 1.7 Å", "TaVO₅ ends, before relaxing and in one cell of its face, in O, O₂ at 0.4 Å, V at 1.4 Å, V at 1.7 Å"], "other_endings": [], "bonding": "shortest distance across 2.91 Å (O–Se, the film's atom first); contacts within 1.17 times their covalent radii and 0.7 Å of both atoms' shortest: none", "structure": {"cell_A": [[0.0, 5.715, 0.0], [-13.197, 0.0, 0.0], [0.0, 0.0, 57.6]], "symbols": "Se W Se Se W Se Se W Se Se W Se Se W Se Se W Se Se W Se Se W Se Se W Se Se W Se Se W Se Se W Se Se W Se Se W Se Se W Se Se W Se Se W Se Se W Se Se W Se Se W Se Se W Se Se W Se Se W Se Se W Se Se W Se Se W Se Se W Se Se W Se Se W Se Se W Se Se W Se Se W Se O O O V V O O O O Ta O Ta O O O O Ta O Ta O O O O V V O O O O O O V V O O O O Ta O Ta O O O O Ta O Ta O O O O V V O O O O O O V V O O O O Ta O Ta O O O O Ta O Ta O O O O V V O O O", "substrate_atoms": 96, "positions_from_the_learned_potential_A": [[-8.24, 0.95, 6.52], [-9.89, 1.9, 8.18], [-8.24, 0.95, 9.84], [-9.9, 1.9, 13.16], [-8.25, 0.95, 14.82], [-9.9, 1.9, 16.49], [-8.25, 0.95, 19.7], [-9.9, 1.9, 21.37], [-8.25, 0.95, 23.03], [-9.9, 1.94, 26.35], [-8.25, 0.99, 28.01], [-9.9, 1.94, 29.68], [-9.89, 3.8, 6.52], [-11.54, 4.76, 8.18], [-9.89, 3.8, 9.84], [-11.55, 4.76, 13.16], [-9.9, 3.81, 14.82], [-11.55, 4.76, 16.49], [-9.9, 3.81, 19.7], [-11.55, 4.76, 21.37], [-9.9, 3.81, 23.03], [-11.54, 4.8, 26.35], [-9.89, 3.84, 28.01], [-11.55, 4.79, 29.67], [-4.94, 0.95, 6.52], [-6.59, 1.9, 8.18], [-4.95, 0.95, 9.84], [-6.6, 1.9, 13.16], [-4.95, 0.95, 14.82], [-6.6, 1.9, 16.49], [-4.95, 0.95, 19.7], [-6.6, 1.9, 21.37], [-4.95, 0.95, 23.03], [-6.6, 1.94, 26.35], [-4.95, 0.99, 28.0], [-6.6, 1.94, 29.67], [-6.59, 3.8, 6.52], [-8.24, 4.76, 8.18], [-6.59, 3.8, 9.84], [-8.25, 4.76, 13.16], [-6.6, 3.81, 14.82], [-8.25, 4.76, 16.49], [-6.6, 3.81, 19.7], [-8.25, 4.76, 21.37], [-6.6, 3.81, 23.03], [-8.25, 4.8, 26.35], [-6.6, 3.84, 28.0], [-8.24, 4.8, 29.68], [-1.64, 0.95, 6.52], [-3.3, 1.9, 8.18], [-1.65, 0.95, 9.84], [-3.3, 1.9, 13.16], [-1.65, 0.95, 14.82], [-3.3, 1.9, 16.49], [-1.65, 0.95, 19.7], [-3.3, 1.9, 21.37], [-1.65, 0.95, 23.03], [-3.29, 1.94, 26.34], [-1.65, 0.99, 28.01], [-3.29, 1.94, 29.66], [-3.29, 3.8, 6.52], [-4.95, 4.76, 8.18], [-3.3, 3.8, 9.84], [-4.95, 4.76, 13.16], [-3.3, 3.81, 14.82], [-4.95, 4.76, 16.49], [-3.3, 3.81, 19.7], [-4.95, 4.76, 21.37], [-3.3, 3.81, 23.03], [-4.95, 4.8, 26.34], [-3.29, 3.84, 28.0], [-4.94, 4.79, 29.65], [-11.54, 0.95, 6.52], [-13.19, 1.9, 8.18], [-11.54, 0.95, 9.84], [-13.2, 1.9, 13.16], [-11.55, 0.95, 14.82], [-13.2, 1.9, 16.49], [-11.55, 0.95, 19.7], [-13.2, 1.9, 21.37], [-11.55, 0.95, 23.03], [-13.19, 1.94, 26.35], [-11.54, 0.99, 28.02], [-0.0, 1.95, 29.66], [-13.19, 3.8, 6.52], [-1.65, 4.76, 8.18], [-13.19, 3.8, 9.84], [-1.65, 4.76, 13.16], [-0.0, 3.81, 14.82], [-1.65, 4.76, 16.49], [-0.0, 3.81, 19.7], [-1.65, 4.76, 21.37], [-0.0, 3.81, 23.03], [-1.64, 4.8, 26.34], [-13.19, 3.85, 28.01], [-1.65, 4.8, 29.67], [-6.6, 3.46, 51.08], [-12.08, 2.87, 51.04], [-12.92, 1.13, 49.25], [-12.74, 2.71, 49.58], [-6.24, 3.51, 49.56], [-1.32, 3.48, 49.69], [-4.41, 3.52, 49.47], [-6.87, 5.01, 48.87], [-6.83, 2.01, 48.83], [-2.76, 3.52, 48.6], [-11.6, 3.49, 48.31], [-7.94, 0.65, 47.92], [-2.65, 5.02, 47.53], [-9.24, 4.98, 47.71], [-9.2, 2.07, 47.74], [-2.64, 2.05, 47.51], [-10.29, 3.51, 47.03], [-7.24, 0.61, 46.21], [-2.44, 0.66, 46.15], [-11.39, 4.91, 46.0], [-11.35, 1.99, 46.09], [-0.58, 0.62, 46.21], [-4.45, 0.72, 46.0], [-12.12, 0.63, 45.57], [-5.88, 0.67, 45.11], [-9.38, 3.46, 45.09], [-2.49, 4.93, 44.75], [-2.39, 2.1, 44.75], [-5.9, 4.97, 44.22], [-6.01, 2.09, 44.23], [-12.23, 0.73, 43.87], [-2.52, 3.51, 43.82], [-9.43, 3.5, 43.39], [-3.97, 3.51, 42.93], [-7.84, 3.54, 42.81], [-10.19, 4.92, 42.86], [-10.08, 2.06, 42.78], [-5.91, 3.52, 42.74], [-1.32, 3.53, 42.59], [-11.38, 0.66, 42.08], [-5.89, 4.95, 41.47], [-12.48, 4.95, 41.48], [-12.48, 2.09, 41.47], [-5.88, 2.09, 41.48], [-0.38, 3.52, 40.88], [-10.44, 0.65, 40.36], [-5.86, 0.66, 40.21], [-1.56, 4.99, 40.09], [-1.69, 2.13, 40.16], [-3.92, 0.63, 40.15], [-7.79, 0.69, 40.03], [-2.34, 0.68, 39.56], [-9.25, 0.67, 39.13], [-12.73, 3.45, 39.08], [-5.86, 4.93, 38.73], [-5.75, 2.1, 38.73], [-9.26, 4.97, 38.2], [-9.38, 2.09, 38.21], [-2.37, 0.74, 37.83], [-5.87, 3.51, 37.85], [-12.8, 3.61, 37.4], [-7.29, 3.45, 36.93], [-11.17, 3.58, 36.72], [-0.3, 5.07, 36.97], [-0.44, 2.29, 36.82], [-9.3, 3.52, 36.84], [-4.41, 3.6, 36.86], [-1.45, 0.72, 35.97], [-9.06, 4.87, 35.43], [-2.51, 4.94, 35.29], [-2.55, 2.12, 35.15], [-9.16, 2.13, 35.43], [-3.8, 3.55, 35.13], [-0.14, 0.71, 34.64], [-9.02, 0.64, 34.36], [-4.92, 4.85, 34.15], [-5.07, 2.12, 34.46], [-7.37, 0.66, 33.47], [-10.48, 0.55, 33.28], [-5.53, 0.7, 33.57], [-12.34, 1.04, 33.14], [-12.99, 0.25, 31.89], [-12.32, 2.61, 32.8], [-5.0, 0.89, 32.09]], "relaxed_positions_A": [[-8.24, 0.95, 6.52], [-9.89, 1.9, 8.18], [-8.24, 0.95, 9.84], [-9.9, 1.9, 13.16], [-8.25, 0.95, 14.82], [-9.9, 1.9, 16.49], [-8.25, 0.95, 19.7], [-9.9, 1.9, 21.37], [-8.25, 0.95, 23.03], [-9.9, 1.93, 26.29], [-8.25, 0.98, 27.95], [-9.9, 1.93, 29.62], [-9.89, 3.8, 6.52], [-11.54, 4.76, 8.18], [-9.89, 3.8, 9.84], [-11.55, 4.76, 13.16], [-9.9, 3.81, 14.82], [-11.55, 4.76, 16.49], [-9.9, 3.81, 19.7], [-11.55, 4.76, 21.37], [-9.9, 3.81, 23.03], [-11.54, 4.79, 26.28], [-9.9, 3.83, 27.95], [-11.54, 4.78, 29.61], [-4.94, 0.95, 6.52], [-6.59, 1.9, 8.18], [-4.95, 0.95, 9.84], [-6.6, 1.9, 13.16], [-4.95, 0.95, 14.82], [-6.6, 1.9, 16.49], [-4.95, 0.95, 19.7], [-6.6, 1.9, 21.37], [-4.95, 0.95, 23.03], [-6.6, 1.93, 26.28], [-4.95, 0.98, 27.95], [-6.6, 1.93, 29.61], [-6.59, 3.8, 6.52], [-8.24, 4.76, 8.18], [-6.59, 3.8, 9.84], [-8.25, 4.76, 13.16], [-6.6, 3.81, 14.82], [-8.25, 4.76, 16.49], [-6.6, 3.81, 19.7], [-8.25, 4.76, 21.37], [-6.6, 3.81, 23.03], [-8.25, 4.79, 26.29], [-6.6, 3.83, 27.94], [-8.25, 4.78, 29.62], [-1.64, 0.95, 6.52], [-3.3, 1.9, 8.18], [-1.65, 0.95, 9.84], [-3.3, 1.9, 13.16], [-1.65, 0.95, 14.82], [-3.3, 1.9, 16.49], [-1.65, 0.95, 19.7], [-3.3, 1.9, 21.37], [-1.65, 0.95, 23.03], [-3.3, 1.92, 26.28], [-1.64, 0.98, 27.94], [-3.29, 1.93, 29.61], [-3.29, 3.8, 6.52], [-4.95, 4.76, 8.18], [-3.3, 3.8, 9.84], [-4.95, 4.76, 13.16], [-3.3, 3.81, 14.82], [-4.95, 4.76, 16.49], [-3.3, 3.81, 19.7], [-4.95, 4.76, 21.37], [-3.3, 3.81, 23.03], [-4.95, 4.79, 26.28], [-3.29, 3.83, 27.93], [-4.94, 4.77, 29.6], [-11.54, 0.95, 6.52], [-13.19, 1.9, 8.18], [-11.54, 0.95, 9.84], [-13.2, 1.9, 13.16], [-11.55, 0.95, 14.82], [-13.2, 1.9, 16.49], [-11.55, 0.95, 19.7], [-13.2, 1.9, 21.37], [-11.55, 0.95, 23.03], [-13.19, 1.93, 26.28], [-11.55, 0.97, 27.95], [-0.01, 1.95, 29.61], [-13.19, 3.8, 6.52], [-1.65, 4.76, 8.18], [-13.19, 3.8, 9.84], [-1.65, 4.76, 13.16], [0.0, 3.81, 14.82], [-1.65, 4.76, 16.49], [0.0, 3.81, 19.7], [-1.65, 4.76, 21.37], [0.0, 3.81, 23.03], [-1.65, 4.79, 26.27], [-13.19, 3.84, 27.94], [-1.65, 4.79, 29.61], [-6.58, 3.46, 51.11], [-12.06, 2.86, 51.07], [-12.9, 1.13, 49.28], [-12.73, 2.71, 49.61], [-6.23, 3.5, 49.59], [-1.31, 3.48, 49.72], [-4.39, 3.52, 49.5], [-6.86, 5.01, 48.9], [-6.81, 2.01, 48.86], [-2.75, 3.52, 48.64], [-11.58, 3.49, 48.34], [-7.92, 0.65, 47.95], [-2.63, 5.02, 47.56], [-9.22, 4.98, 47.74], [-9.18, 2.07, 47.77], [-2.62, 2.05, 47.54], [-10.28, 3.5, 47.06], [-7.23, 0.61, 46.24], [-2.42, 0.66, 46.18], [-11.38, 4.91, 46.03], [-11.33, 1.99, 46.12], [-0.56, 0.62, 46.24], [-4.43, 0.72, 46.03], [-12.11, 0.62, 45.6], [-5.86, 0.67, 45.15], [-9.37, 3.46, 45.12], [-2.48, 4.93, 44.78], [-2.37, 2.1, 44.78], [-5.88, 4.97, 44.25], [-6.0, 2.09, 44.26], [-12.21, 0.73, 43.9], [-2.5, 3.51, 43.85], [-9.41, 3.5, 43.42], [-3.96, 3.51, 42.96], [-7.82, 3.54, 42.84], [-10.18, 4.92, 42.89], [-10.07, 2.06, 42.81], [-5.89, 3.52, 42.77], [-1.31, 3.53, 42.62], [-11.37, 0.66, 42.11], [-5.87, 4.94, 41.5], [-12.46, 4.95, 41.51], [-12.47, 2.09, 41.5], [-5.86, 2.09, 41.51], [-0.36, 3.52, 40.91], [-10.43, 0.65, 40.39], [-5.84, 0.66, 40.24], [-1.55, 4.99, 40.12], [-1.67, 2.13, 40.19], [-3.91, 0.63, 40.18], [-7.77, 0.69, 40.06], [-2.32, 0.68, 39.59], [-9.23, 0.67, 39.17], [-12.72, 3.45, 39.11], [-5.84, 4.93, 38.76], [-5.74, 2.1, 38.76], [-9.25, 4.97, 38.23], [-9.36, 2.09, 38.24], [-2.37, 0.73, 37.88], [-5.85, 3.51, 37.87], [-12.8, 3.6, 37.42], [-7.27, 3.45, 36.96], [-11.17, 3.57, 36.77], [-0.3, 5.08, 37.02], [-0.43, 2.28, 36.85], [-9.28, 3.52, 36.85], [-4.42, 3.58, 36.84], [-1.45, 0.71, 35.97], [-9.07, 4.88, 35.46], [-2.5, 4.94, 35.32], [-2.56, 2.1, 35.2], [-9.15, 2.13, 35.47], [-3.8, 3.55, 35.11], [-0.14, 0.69, 34.68], [-9.01, 0.65, 34.37], [-4.93, 4.91, 34.22], [-5.04, 2.17, 34.37], [-7.36, 0.67, 33.49], [-10.49, 0.6, 33.31], [-5.53, 0.71, 33.55], [-12.35, 1.03, 33.15], [-13.0, 0.21, 31.94], [-12.42, 2.59, 32.8], [-4.99, 0.82, 32.07]], "largest_force_eV_per_A": 0.029}, "notes_on_the_results": {"warnings": ["The slab of TaVO₅ carries a field, by which its levels are put 0.15 eV lower at the interface than in its middle. The values are less sure for that.", "Alone, the slab of TaVO₅ has states deep in its gap, as a face that isn't fully reconstructed does. Its bare levels, the dipole and the work may therefore be far from a real surface's, and so may the line-up where the crystals hardly bond.", "In r²SCAN's narrower gaps the two crystals' bands overlap, so charge that passes between them may make the offsets too small.", "Alone, the slab of TaVO₅ has rearranged, moving an atom of O by 2.9 Å. Its bare levels are that slab's, and the work is measured against it."]}, "run_times": ["structure search with the learned potential PET-MAD and D3 (180 atoms): 525 s on 16 vCPUs (AMD EPYC).", "r²SCAN+rVV10 potentials and edges of a bulk crystal in our DFT code, 2 runs (6 to 28 atoms): 6 to 12 s each on 16 vCPUs (AMD EPYC, Intel Xeon).", "HSE06 band edges of a bulk crystal in our DFT code (6 atoms): 15 s on 16 vCPUs (AMD EPYC).", "HSE06 band edges of a bulk crystal in our DFT code (28 atoms): 8 s on 60 vCPUs (AMD EPYC).", "r²SCAN+rVV10 relaxation of a slab in our DFT code, 3 runs (84 to 180 atoms): 181 to 836 s each on 16 vCPUs (AMD EPYC).", "r²SCAN+rVV10 single point of a slab in our DFT code, 3 runs (84 to 180 atoms): 40 to 280 s each on 16 vCPUs (AMD EPYC)."]}